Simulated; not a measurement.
{"formula": "Ca5P4", "space_group": "Cmce", "property": "orbital make-up of the electronic states", "method": {"name": "r²SCAN, with Löwdin's projections of the states", "program": "our DFT code", "known_error": "In our tests on 61 crystals, our DFT code and VASP agreed within 0.05 eV on a centre and 1 point on a share nine times in ten, but another choice of orbitals often changes a share by 10 to 60% of itself, and typically moves a centre by 0.1 eV, or by 0.3 for an early metal's d and 0.7 for a metal's p."}, "notes": ["Our DFT code projects the states on free atoms' orbitals, made orthogonal by Löwdin's method, and our own script averages over energy, so counts and shares are approximate.", "A shell's centre is the mean energy of the middle 80% of its filled states, over all its element's atoms, and its marks are the means around their 10% and 90% points. Its count includes its share of the bonds, so a formally empty shell has one too.", "Energies are from the valence-band top, and states are counted down to −17 eV. A shell may have gaps between its marks, so its centre is a mean and needn't be a level. Weight in a distant band can pull a mark far out, and the centre too.", "The shares of the highest filled and the lowest empty state are means over any states that are degenerate with them. Those within 0.3 eV can differ, since a flatter band nearby can outweigh that state.", "The rest of the states lies in shells that aren't named, such as most elements' outer s, or in no orbital, as between the atoms. Most metals' empty p shells aren't projected on, so their neighbours' counts and shares take in part of that weight.", "The empty d shell of Ca is projected on for the shares, and not for the counts.", "The d shell of Ca is wide enough to take in part of the neighbours' states, so its weight in the filled states can be too high."], "values": {"filled_shells": {"P 3p": {"electrons_per_atom": 4.7, "centre_eV": -2.0, "lower_mark_eV": -3.9, "upper_mark_eV": -0.6}}, "shares_within_0.3_eV_of_the_valence_band_top_percent": {"P 3p": 80, "Ca 3d": 16, "the rest": 4}, "shares_within_0.3_eV_of_the_conduction_band_bottom_percent": {"Ca 3d": 49, "P 3p": 30, "the rest": 21}, "shares_of_the_highest_filled_state_percent": {"P 3p": 80, "Ca 3d": 18, "the rest": 2}, "shares_of_the_lowest_empty_state_percent": {"Ca 3d": 46, "P 3p": 30, "the rest": 24}}, "structure": {"cell": {"a": 14.906, "b": 7.499, "c": 7.532}, "sites": [["Ca", "4a", 0, 0, 0], ["Ca", "16g", 0.147, 0.1688, 0.3364], ["P", "8d", 0.1962, 0, 0], ["P", "8f", 0, 0.1076, 0.6073]], "relaxed_in": "r²SCAN", "starting_structure": "a guess, made by putting other elements into another crystal's structure, and relaxing or resizing it with learned potentials"}, "ground_state": {"method": "r²SCAN", "program": "our DFT code", "energy_above_hull_meV_per_atom": 0, "magnetic_order": "none"}, "notes_on_the_results": {"notes": ["The remaining notes are on the crystal's structure and ground state.", "The crystal's relaxation began in space group Pnma with 36 atoms in the primitive cell, and ended within 0.03 Å of the higher symmetry of space group Cmce.", "At its size, the gap in r²SCAN is typically 20 to 40% too narrow, by our tests, and can be under half the real one."]}, "run_times": {"this_property": ["Our DFT code, r²SCAN single point with density of states, 2 runs (18 atoms, 100 k-points, 648-point k-mesh for the density of states): 51 to 68 s each on 16 vCPUs (Intel Xeon).", "Of these, the runs added for the analysis of the shells (methods run: r²SCAN) used 14 vCPU-minutes.", "Of these, the runs added for the analysis of the band edges (methods run: r²SCAN) used 18 vCPU-minutes.", "A calculation may also rest on runs that weren't added for it."]}}